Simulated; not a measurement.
{"subject": "Diffusion of Li along the Σ11 (113)[1-10] symmetric tilt boundary of Rh (fcc)", "series": ["Solutes and the host's own atoms diffusing along the Σ11 (113)[1-10] symmetric tilt boundary of Rh (fcc), in which the moving element changes", "Diffusion of Li along grain boundaries of Rh (fcc), in which the boundary changes", "Diffusion of Li along the Σ11 (113)[1-10] symmetric tilt boundary of metals, in which the host changes"], "method": "Plane-wave PAW r²SCAN, at a cutoff of 450 eV, with no spin–orbit coupling, zero-point energy, tunnelling or entropy. The periodic cell has 168 sites and one defect, 8.9 Å from its images. Its size is fixed, as are the atoms at its second boundary, 13.9 Å away. The perfect crystal's cell has 108 sites, and meshes that are about as dense. A learned potential proposed the defect's forms and the hops between them, some of several atoms at once, within about 4.5 Å of the boundary. An optimiser of ours then relaxed on r²SCAN's forces the forms that might be lowest, and the forms and saddles of the lowest routes, aiming at 0.03 eV/Å, on 5 k-points and with a Gaussian smearing of 0.25 eV. Those runs had no spin. Hops in which atoms pass from site to site in a ring round the cell were left out. Each relaxed hop was traced from end to end, in steps that move no atom by more than about 1 Å, so a short one may have no points but its ends and its top. No frequencies were calculated. Each energy is a single point on 24 k-points, with a search for lower electronic states, extrapolated from a smearing of 0.15 eV. There the program solves a few k-points and interpolates to the rest, and the search's trials take a coarser mesh. The other methods are such single points on r²SCAN's deciding structures, on 24 k-points, scaled to their own volume of Rh: PBEsol (360 eV, lengths × 0.9943) and RPBE (360 eV, lengths × 1.0142). Lengths, charges and moments are r²SCAN's. A route is a chain of hops that carries Li on without end, at least partly along the named direction, and its migration barrier is its highest point over that defect's lowest form. A guest and its vacancy or extra atom travel together, within about half the cell's width, so routes on which they part are left out. Each activation energy counts from the lowest state in its own cell, so where the boundary binds the mover it can have a higher one than the crystal and still carry more. An activation energy adds the cost of forming that defect from the lowest state of Li in the same cell, with the host's atoms taken from or given to the perfect crystal.", "known_errors": "In random cases without a gap, a second search, twice as hard and on another potential, changed the easiest direction's value by 0.03 eV on average (2% of the mean value), and by over 0.1 eV in 4 of 32, and the other direction's by 0.02 eV on average (1% of the mean value), and by over 0.1 eV in 3 of 32. In tests, mostly of metals' grain boundaries, a new search in a cell of about twice the area changed the easiest direction's value by 0.15 eV on average (8% of the mean value), and by over 0.1 eV in 7 of 12, and the other direction's by 0.13 eV on average (6% of the mean value), and by over 0.1 eV in 3 of 11. One ordered boundary or interface at 0 K isn't a real one, which is more disordered and has many routes.", "lab_check": "This sort missed its lab check, of activation energies in metals. Differences between guests in one metal were off by 0.41 eV, or 148% of their measured size. Differences between metals' self-diffusion were off by 0.50 eV, or 54% of their measured size. Most guests' measurements are of the triple product, which includes segregation, and were compared with the route's top over the guest in the perfect crystal. The median of three of our higher-energy boundaries stood for a polycrystal. Each was taken in its easiest direction, though a real polycrystal needs the harder ones too.", "clean_boundary": {"method": "r²SCAN", "crystal": "fcc", "sigma": 11, "disorientation_deg": 50.48, "energy_J_m2": 0.515, "excess_volume_A": 0.12, "work_of_separation_J_m2": 4.86, "roomiest_hole_radius_A": 2.05, "roomiest_hole_radius_in_the_bulk_A": 1.9, "repeat_in_coincidence_cells": 1, "found_by": "A search of 3,020 trials on interatomic potentials, ranked by the learned PET-MAD, varied the grains' slide, the boundary's number of atoms and its repeat, at the crystal's composition. r²SCAN relaxed the lowest candidates, and this is the lowest of those that ended soundly, or the simplest that ties with it."}, "in_the_perfect_crystal": [{"defect": "Li on a site", "searched": {"PET-MAD": {"starts": 5, "forms": 1}, "r²SCAN": {"forms": 1}}, "forms": [{"form": "A", "Li": {"neighbours_A": {"Rh": [2.67, 2.67, 2.67, 2.67, 2.67, 2.67, 2.67, 2.67, 2.67, 2.68, 2.68, 2.68]}, "next_atom_beyond_those_A": 3.78, "Voronoi_volume_A3": 13.5, "from_the_nearest_Rh_site_A": 0.0, "Bader_charge_e": 0.85}, "over_the_lowest_form_eV": {"r²SCAN": 0.0}}], "lowest_form_over_the_lowest_state_of_Li_here_eV": {"r²SCAN": 0.0, "PBEsol": 0.0, "RPBE": 0.0}}, {"defect": "Li in place of Rh, with one Rh vacancy", "searched": {"PET-MAD": {"starts": 20, "forms": 5, "paths": 13}, "r²SCAN": {"forms": 4, "paths": 2, "further_tops_looked_at": 1}}, "forms": [{"form": "A", "Li": {"neighbours_A": {"Rh": [2.67, 2.68, 2.68, 2.68, 2.68, 2.68, 2.68, 2.68, 2.68, 2.68, 2.68, 2.68]}, "next_atom_beyond_those_A": 3.78, "Voronoi_volume_A3": 13.6, "from_the_nearest_Rh_site_A": 0.0, "Bader_charge_e": 0.85}, "emptiest_Rh_site_before_it_was_emptied": {"neighbours_A": {"Rh": [2.69, 2.69, 2.69, 2.69, 2.69, 2.69, 2.69, 2.69, 2.69, 2.69, 2.69, 2.69]}, "next_atom_beyond_those_A": 3.8, "Voronoi_volume_A3": 13.7}, "nearest_atom_to_that_site_now_A": 2.64, "Li_to_that_A": 7.11, "over_the_lowest_form_eV": {"r²SCAN": 0.0}}, {"form": "B", "Li": {"neighbours_A": {"Rh": [2.66, 2.66, 2.66, 2.66, 2.68, 2.68, 2.69, 2.69, 2.69, 2.69, 2.69, 2.73]}, "next_atom_beyond_those_A": 3.76, "Voronoi_volume_A3": 13.6, "from_the_nearest_Rh_site_A": 0.04, "Bader_charge_e": 0.85}, "emptiest_Rh_site_before_it_was_emptied": {"neighbours_A": {"Rh": [2.69, 2.69, 2.69, 2.69, 2.69, 2.69, 2.69, 2.69, 2.69, 2.69, 2.69, 2.69]}, "next_atom_beyond_those_A": 3.8, "Voronoi_volume_A3": 13.7}, "nearest_atom_to_that_site_now_A": 2.64, "Li_to_that_A": 5.34, "over_the_lowest_form_eV": {"r²SCAN": 0.0}}, {"form": "C", "Li": {"neighbours_A": {"Rh": [2.66, 2.66, 2.67, 2.68, 2.68, 2.68, 2.68, 2.68, 2.68, 2.68, 2.7, 2.7]}, "next_atom_beyond_those_A": 3.78, "Voronoi_volume_A3": 13.6, "from_the_nearest_Rh_site_A": 0.0, "Bader_charge_e": 0.85}, "emptiest_Rh_site_before_it_was_emptied": {"neighbours_A": {"Rh": [2.69, 2.69, 2.69, 2.69, 2.69, 2.69, 2.69, 2.69, 2.69, 2.69, 2.69, 2.69]}, "next_atom_beyond_those_A": 3.8, "Voronoi_volume_A3": 13.7}, "nearest_atom_to_that_site_now_A": 2.64, "Li_to_that_A": 4.65, "over_the_lowest_form_eV": {"r²SCAN": 0.03}}, {"form": "D", "Li": {"neighbours_A": {"Rh": [2.64, 2.64, 2.64, 2.64, 2.66, 2.66, 2.72, 2.72, 2.72, 2.72, 2.76]}, "next_atom_beyond_those_A": 3.68, "Voronoi_volume_A3": 14.8, "from_the_nearest_Rh_site_A": 0.09, "Bader_charge_e": 0.85}, "emptiest_Rh_site_before_it_was_emptied": {"neighbours_A": {"Rh": [2.69, 2.69, 2.69, 2.69, 2.69, 2.69, 2.69, 2.69, 2.69, 2.69, 2.69, 2.69]}, "next_atom_beyond_those_A": 3.8, "Voronoi_volume_A3": 13.7}, "nearest_atom_to_that_site_now_A": 2.59, "Li_to_that_A": 2.59, "over_the_lowest_form_eV": {"r²SCAN": 0.1}}], "lowest_form_over_the_lowest_state_of_Li_here_eV": {"r²SCAN": 1.79, "PBEsol": 2.03, "RPBE": 1.68}, "main_hops": [{"hop": 1, "between_forms": ["D", "D"], "atoms_that_move_A": [["Li", 2.5]], "Li_at_the_top": {"neighbours_A": {"Rh": [2.4, 2.4, 2.41, 2.41]}, "next_atom_beyond_those_A": 2.93, "Voronoi_volume_A3": 16.8, "Bader_charge_e": 0.85}, "top_over_its_two_ends_eV": {"r²SCAN": [0.45, 0.45]}, "top_over_the_lowest_form_eV": {"r²SCAN": 0.55}}, {"hop": 2, "between_forms": ["D", "D"], "atoms_that_move_A": [["Rh", 2.66]], "Rh_at_the_top": {"neighbours_A": {"Li": [2.35], "Rh": [2.42, 2.48, 2.58, 2.74, 2.75]}, "next_atom_beyond_those_A": 3.11, "Voronoi_volume_A3": 17.1, "Bader_charge_e": -0.04}, "top_over_its_two_ends_eV": {"r²SCAN": [1.57, 1.57]}, "top_over_the_lowest_form_eV": {"r²SCAN": 1.68}}], "lowest_route_in_any_direction": {"hops_in_a_repeat": 4, "repeat_A": 2.69, "highest_hop": 2, "migration_barrier_eV": {"r²SCAN": 1.68, "PBEsol": 1.75, "RPBE": 1.55}}}, {"defect": "Li as an interstitial, or on a site beside an interstitial Rh atom", "searched": {"PET-MAD": {"starts": 41, "forms": 3, "paths": 27}, "r²SCAN": {"forms": 1, "paths": 1}}, "forms": [{"form": "A", "Li": {"neighbours_A": {"Rh": [2.11, 2.11, 2.11, 2.11, 2.11, 2.11]}, "next_atom_beyond_those_A": 3.28, "Voronoi_volume_A3": 9.4, "from_the_nearest_Rh_site_A": 1.9, "Bader_charge_e": 0.77}, "over_the_lowest_form_eV": {"r²SCAN": 0.0}}], "lowest_form_over_the_lowest_state_of_Li_here_eV": {"r²SCAN": 3.1, "PBEsol": 3.23, "RPBE": 3.04}, "main_hops": [{"hop": 1, "between_forms": ["A", "A"], "atoms_that_move_A": [["Li", 2.69]], "Li_at_the_top": {"neighbours_A": {"Rh": [1.86, 1.86]}, "next_atom_beyond_those_A": 2.37, "Voronoi_volume_A3": 10.0, "Bader_charge_e": 0.78}, "top_over_its_two_ends_eV": {"r²SCAN": [1.66, 1.66]}, "top_over_the_lowest_form_eV": {"r²SCAN": 1.66}}], "lowest_route_in_any_direction": {"hops_in_a_repeat": 1, "repeat_A": 2.69, "highest_hop": 1, "migration_barrier_eV": {"r²SCAN": 1.66, "PBEsol": 1.69, "RPBE": 1.52}}}], "at_the_boundary": [{"defect": "Li on a site", "searched": {"PET-MAD": {"starts": 20, "forms": 4}, "r²SCAN": {"forms": 3}}, "forms": [{"form": "A", "Li": {"height_A": 1.25, "neighbours_A": {"Rh": [2.49, 2.64, 2.64, 2.64, 2.65, 2.65, 2.69, 2.69, 2.72, 2.72, 2.75]}, "next_atom_beyond_those_A": 3.67, "Voronoi_volume_A3": 13.9, "from_the_nearest_Rh_site_A": 0.01, "Bader_charge_e": 0.85}, "over_the_lowest_form_eV": {"r²SCAN": 0.0}}, {"form": "B", "Li": {"height_A": 0.0, "neighbours_A": {"Rh": [2.7, 2.7, 2.7, 2.7, 2.7, 2.7, 2.7, 2.7, 2.77, 2.77, 2.77, 2.77]}, "next_atom_beyond_those_A": 3.79, "Voronoi_volume_A3": 14.5, "from_the_nearest_Rh_site_A": 0.04, "Bader_charge_e": 0.85}, "over_the_lowest_form_eV": {"r²SCAN": 0.03}}, {"form": "C", "Li": {"height_A": 3.53, "neighbours_A": {"Rh": [2.63, 2.63, 2.65, 2.65, 2.66, 2.67, 2.67, 2.68, 2.68, 2.69, 2.69, 2.71]}, "next_atom_beyond_those_A": 3.76, "Voronoi_volume_A3": 13.4, "from_the_nearest_Rh_site_A": 0.02, "Bader_charge_e": 0.85}, "over_the_lowest_form_eV": {"r²SCAN": 0.08}}], "lowest_form_over_the_lowest_state_of_Li_here_eV": {"r²SCAN": 0.0, "PBEsol": 0.0, "RPBE": 0.0}}, {"defect": "Li in place of Rh, with one Rh vacancy", "searched": {"PET-MAD": {"starts": 103, "forms": 75, "paths": 267}, "r²SCAN": {"forms": 10, "paths": 10, "further_tops_looked_at": 3}}, "forms": [{"form": "A", "Li": {"height_A": 0.49, "neighbours_A": {"Rh": [2.52, 2.59, 2.6, 2.78, 2.79, 2.93, 2.93, 3.06, 3.18, 3.18]}, "next_atom_beyond_those_A": 3.29, "Voronoi_volume_A3": 17.9, "from_the_nearest_Rh_site_A": 0.78, "Bader_charge_e": 0.87}, "emptiest_Rh_site_before_it_was_emptied": {"height_A": 1.27, "neighbours_A": {"Rh": [2.53, 2.65, 2.65, 2.65, 2.65, 2.66, 2.69, 2.69, 2.74, 2.74, 2.74]}, "next_atom_beyond_those_A": 3.69, "Voronoi_volume_A3": 14.1}, "nearest_atom_to_that_site_now_A": 1.76, "Li_to_that_A": 1.76, "over_the_lowest_form_eV": {"r²SCAN": 0.0}}, {"form": "B", "Li": {"height_A": 1.24, "neighbours_A": {"Rh": [2.46, 2.57, 2.58, 2.63, 2.67, 2.72, 2.74, 2.74, 2.82, 2.87]}, "next_atom_beyond_those_A": 3.42, "Voronoi_volume_A3": 15.5, "from_the_nearest_Rh_site_A": 0.2, "Bader_charge_e": 0.85}, "emptiest_Rh_site_before_it_was_emptied": {"height_A": 1.27, "neighbours_A": {"Rh": [2.53, 2.65, 2.65, 2.65, 2.65, 2.66, 2.69, 2.69, 2.74, 2.74, 2.74]}, "next_atom_beyond_those_A": 3.69, "Voronoi_volume_A3": 14.1}, "nearest_atom_to_that_site_now_A": 2.39, "Li_to_that_A": 2.49, "over_the_lowest_form_eV": {"r²SCAN": 0.21}}, {"form": "C", "Li": {"height_A": 1.25, "neighbours_A": {"Rh": [2.48, 2.61, 2.63, 2.64, 2.65, 2.65, 2.68, 2.69, 2.71, 2.74, 2.74]}, "next_atom_beyond_those_A": 3.65, "Voronoi_volume_A3": 13.8, "from_the_nearest_Rh_site_A": 0.02, "Bader_charge_e": 0.84}, "emptiest_Rh_site_before_it_was_emptied": {"height_A": 1.27, "neighbours_A": {"Rh": [2.53, 2.65, 2.65, 2.65, 2.65, 2.66, 2.69, 2.69, 2.74, 2.74, 2.74]}, "next_atom_beyond_those_A": 3.69, "Voronoi_volume_A3": 14.1}, "nearest_atom_to_that_site_now_A": 2.38, "Li_to_that_A": 3.7, "over_the_lowest_form_eV": {"r²SCAN": 0.31}}, {"form": "D", "Li": {"height_A": 0.03, "neighbours_A": {"Rh": [2.67, 2.68, 2.68, 2.69, 2.71, 2.72, 2.72, 2.72, 2.74, 2.75, 2.75]}, "next_atom_beyond_those_A": 3.78, "Voronoi_volume_A3": 15.2, "from_the_nearest_Rh_site_A": 0.04, "Bader_charge_e": 0.85}, "emptiest_Rh_site_before_it_was_emptied": {"height_A": 1.27, "neighbours_A": {"Rh": [2.53, 2.65, 2.65, 2.65, 2.65, 2.66, 2.69, 2.69, 2.74, 2.74, 2.74]}, "next_atom_beyond_those_A": 3.69, "Voronoi_volume_A3": 14.1}, "nearest_atom_to_that_site_now_A": 2.42, "Li_to_that_A": 2.72, "over_the_lowest_form_eV": {"r²SCAN": 0.39}}, {"form": "E", "Li": {"height_A": 0.08, "neighbours_A": {"Rh": [2.66, 2.67, 2.67, 2.71, 2.73, 2.74, 2.75, 2.75, 2.78, 2.78, 2.84]}, "next_atom_beyond_those_A": 3.65, "Voronoi_volume_A3": 15.8, "from_the_nearest_Rh_site_A": 0.11, "Bader_charge_e": 0.85}, "emptiest_Rh_site_before_it_was_emptied": {"height_A": 2.33, "neighbours_A": {"Rh": [2.65, 2.65, 2.66, 2.69, 2.69, 2.7, 2.7, 2.7, 2.71, 2.71, 2.72, 2.72]}, "next_atom_beyond_those_A": 3.78, "Voronoi_volume_A3": 13.8}, "nearest_atom_to_that_site_now_A": 2.54, "Li_to_that_A": 2.61, "over_the_lowest_form_eV": {"r²SCAN": 0.61}}, {"form": "F", "Li": {"height_A": 2.26, "neighbours_A": {"Rh": [2.63, 2.63, 2.63, 2.65, 2.66, 2.7, 2.71, 2.71, 2.74, 2.74, 2.77]}, "next_atom_beyond_those_A": 3.66, "Voronoi_volume_A3": 15.0, "from_the_nearest_Rh_site_A": 0.09, "Bader_charge_e": 0.85}, "emptiest_Rh_site_before_it_was_emptied": {"height_A": 0.0, "neighbours_A": {"Rh": [2.69, 2.69, 2.72, 2.72, 2.72, 2.72, 2.74, 2.74, 2.74, 2.74, 2.74, 2.74]}, "next_atom_beyond_those_A": 3.84, "Voronoi_volume_A3": 14.5}, "nearest_atom_to_that_site_now_A": 2.63, "Li_to_that_A": 2.63, "over_the_lowest_form_eV": {"r²SCAN": 0.7}}], "lowest_form_over_the_lowest_state_of_Li_here_eV": {"r²SCAN": 1.3, "PBEsol": 1.51, "RPBE": 1.2}, "main_hops": [{"hop": 1, "between_forms": ["B", "B"], "atoms_that_move_A": [["Li", 2.29]], "Li_at_the_top": {"height_A": 1.08, "neighbours_A": {"Rh": [2.42, 2.44, 2.49, 2.61, 2.62, 2.9, 2.91, 2.99, 2.99]}, "next_atom_beyond_those_A": 3.53, "Voronoi_volume_A3": 16.7, "Bader_charge_e": 0.85}, "top_over_its_two_ends_eV": {"r²SCAN": [0.13, 0.13]}, "top_over_the_lowest_form_eV": {"r²SCAN": 0.34}}, {"hop": 2, "between_forms": ["A", "C"], "atoms_that_move_A": [["Rh", 2.59]], "Rh_at_the_top": {"height_A": 0.99, "neighbours_A": {"Rh": [2.45, 2.5, 2.53, 2.57, 2.67, 2.85, 3.03], "Li": [2.58]}, "next_atom_beyond_those_A": 3.16, "Voronoi_volume_A3": 16.5, "Bader_charge_e": -0.04}, "top_over_its_two_ends_eV": {"r²SCAN": [1.06, 0.76]}, "top_over_the_lowest_form_eV": {"r²SCAN": 1.06}}, {"hop": 3, "between_forms": ["E", "F"], "atoms_that_move_A": [["Li", 2.53]], "Li_at_the_top": {"height_A": 1.21, "neighbours_A": {"Rh": [2.42, 2.43, 2.43, 2.44]}, "next_atom_beyond_those_A": 2.85, "Voronoi_volume_A3": 17.5, "Bader_charge_e": 0.85}, "top_over_its_two_ends_eV": {"r²SCAN": [0.49, 0.4]}, "top_over_the_lowest_form_eV": {"r²SCAN": 1.1}}, {"hop": 4, "between_forms": ["one that isn't listed", "B"], "atoms_that_move_A": [["Rh", 2.79]], "Rh_at_the_top": {"height_A": 0.76, "neighbours_A": {"Li": [2.32], "Rh": [2.46, 2.48, 2.67, 2.71, 2.71, 2.71]}, "next_atom_beyond_those_A": 3.25, "Voronoi_volume_A3": 17.1, "Bader_charge_e": -0.07}, "top_over_the_lowest_form_eV": {"r²SCAN": 1.75}}, {"hop": 5, "between_forms": ["one that isn't listed", "F"], "atoms_that_move_A": [["Rh", 2.77]], "Rh_at_the_top": {"height_A": 0.77, "neighbours_A": {"Li": [2.36], "Rh": [2.39, 2.47, 2.63, 2.74]}, "next_atom_beyond_those_A": 3.16, "Voronoi_volume_A3": 17.9, "Bader_charge_e": -0.02}, "top_over_the_lowest_form_eV": {"r²SCAN": 1.76}}, {"hop": 6, "between_forms": ["one that isn't listed", "B"], "atoms_that_move_A": [["Rh", 2.62]], "Rh_at_the_top": {"height_A": 1.59, "neighbours_A": {"Li": [2.35], "Rh": [2.46, 2.49, 2.6, 2.68, 2.9]}, "next_atom_beyond_those_A": 3.18, "Voronoi_volume_A3": 17.2, "Bader_charge_e": -0.06}, "top_over_the_lowest_form_eV": {"r²SCAN": 1.78}}, {"hop": 7, "between_forms": ["D", "E"], "atoms_that_move_A": [["Rh", 2.64]], "Rh_at_the_top": {"height_A": 1.59, "neighbours_A": {"Li": [2.38], "Rh": [2.46, 2.51, 2.61, 2.75, 2.78, 2.9]}, "next_atom_beyond_those_A": 3.07, "Voronoi_volume_A3": 16.8, "Bader_charge_e": -0.09}, "top_over_its_two_ends_eV": {"r²SCAN": [1.41, 1.18]}, "top_over_the_lowest_form_eV": {"r²SCAN": 1.79}}], "lowest_route_along_[1-10]": {"hops_in_a_repeat": 5, "repeat_A": {"[1-10]": 2.69, "[33-2]": 0.0}, "highest_hop": 2, "migration_barrier_eV": {"r²SCAN": 1.06, "PBEsol": 1.13, "RPBE": 0.99}}, "lowest_route_along_[33-2]": {"hops_in_a_repeat": 8, "repeat_A": {"[1-10]": 1.34, "[33-2]": 4.46}, "highest_hop": 7, "migration_barrier_eV": {"r²SCAN": 1.79, "PBEsol": 1.86, "RPBE": 1.66}}}, {"defect": "Li as an interstitial, or on a site beside an interstitial Rh atom", "searched": {"PET-MAD": {"starts": 119, "forms": 20, "paths": 191}, "r²SCAN": {"forms": 4, "paths": 5, "further_tops_looked_at": 2}}, "forms": [{"form": "A", "Li": {"height_A": 0.0, "neighbours_A": {"Rh": [2.18, 2.18, 2.21, 2.21, 2.21, 2.21, 2.55, 2.55]}, "next_atom_beyond_those_A": 2.95, "Voronoi_volume_A3": 9.7, "from_the_nearest_Rh_site_A": 1.98, "Bader_charge_e": 0.79}, "over_the_lowest_form_eV": {"r²SCAN": 0.0}}, {"form": "B", "Li": {"height_A": 1.65, "neighbours_A": {"Rh": [2.11, 2.11, 2.12, 2.12, 2.13, 2.17]}, "next_atom_beyond_those_A": 3.21, "Voronoi_volume_A3": 9.6, "from_the_nearest_Rh_site_A": 1.84, "Bader_charge_e": 0.77}, "over_the_lowest_form_eV": {"r²SCAN": 1.69}}, {"form": "C", "Li": {"height_A": 0.0, "neighbours_A": {"Rh": [2.13, 2.32, 2.33, 2.42, 2.66, 2.66, 2.67, 2.67]}, "next_atom_beyond_those_A": 3.09, "Voronoi_volume_A3": 12.7, "from_the_nearest_Rh_site_A": 0.59, "Bader_charge_e": 0.82}, "Rh_atom_farthest_off_a_site": {"height_A": 0.0, "neighbours_A": {"Li": [2.13], "Rh": [2.31, 2.38, 2.38, 2.52, 2.52, 2.54, 2.54]}, "next_atom_beyond_those_A": 3.37, "Voronoi_volume_A3": 11.6, "from_the_nearest_Rh_site_A": 1.54}, "Li_to_that_A": 2.13, "host_atoms_well_off_their_sites": 1, "over_the_lowest_form_eV": {"r²SCAN": 1.83}}], "lowest_form_over_the_lowest_state_of_Li_here_eV": {"r²SCAN": 1.44, "PBEsol": 1.46, "RPBE": 1.45}, "main_hops": [{"hop": 1, "between_forms": ["A", "A"], "atoms_that_move_A": [["Li", 2.69]], "Li_at_the_top": {"height_A": 0.0, "neighbours_A": {"Rh": [1.96, 2.06, 2.06]}, "next_atom_beyond_those_A": 2.77, "Voronoi_volume_A3": 12.0, "Bader_charge_e": 0.8}, "top_over_its_two_ends_eV": {"r²SCAN": [2.03, 2.03]}, "top_over_the_lowest_form_eV": {"r²SCAN": 2.03}}, {"hop": 2, "between_forms": ["A", "C"], "atoms_that_move_A": [["Li", 2.15], ["Rh", 1.59]], "Li_at_the_top": {"height_A": 0.0, "neighbours_A": {"Rh": [2.09, 2.09]}, "next_atom_beyond_those_A": 2.45, "Voronoi_volume_A3": 12.5, "Bader_charge_e": 0.82}, "top_over_its_two_ends_eV": {"r²SCAN": [2.08, 0.25]}, "top_over_the_lowest_form_eV": {"r²SCAN": 2.08}}, {"hop": 3, "between_forms": ["C", "B"], "atoms_that_move_A": [["Li", 1.73], ["Rh", 1.47]], "Li_at_the_top": {"height_A": 0.83, "neighbours_A": {"Rh": [2.0, 2.02]}, "next_atom_beyond_those_A": 2.28, "Voronoi_volume_A3": 10.8, "Bader_charge_e": 0.79}, "top_over_its_two_ends_eV": {"r²SCAN": [0.33, 0.47]}, "top_over_the_lowest_form_eV": {"r²SCAN": 2.16}}, {"hop": 4, "between_forms": ["A", "one that isn't listed"], "atoms_that_move_A": [["Li", 2.16], ["Rh", 1.22]], "Li_at_the_top": {"height_A": 0.75, "neighbours_A": {"Rh": [2.07, 2.11]}, "next_atom_beyond_those_A": 2.37, "Voronoi_volume_A3": 11.9, "Bader_charge_e": 0.81}, "top_over_the_lowest_form_eV": {"r²SCAN": 2.18}}], "lowest_route_along_[1-10]": {"hops_in_a_repeat": 1, "repeat_A": {"[1-10]": 2.69, "[33-2]": 0.0}, "highest_hop": 1, "migration_barrier_eV": {"r²SCAN": 2.03, "PBEsol": 2.22, "RPBE": 1.88}}, "lowest_route_along_[33-2]": {"hops_in_a_repeat": 4, "repeat_A": {"[1-10]": 1.34, "[33-2]": 4.46}, "highest_hop": 4, "migration_barrier_eV": {"r²SCAN": 2.18, "PBEsol": 2.32, "RPBE": 1.96}}}], "result": {"in the perfect crystal": {"carried_in_r²SCAN_by": "Li in place of Rh, with one Rh vacancy", "activation_energy_eV": {"r²SCAN": 3.46, "PBEsol": 3.78, "RPBE": 3.23}}, "along [1-10]": {"carried_in_r²SCAN_by": "Li in place of Rh, with one Rh vacancy", "activation_energy_eV": {"r²SCAN": 2.36, "PBEsol": 2.64, "RPBE": 2.19}}, "along [33-2]": {"carried_in_r²SCAN_by": "Li in place of Rh, with one Rh vacancy", "activation_energy_eV": {"r²SCAN": 3.09, "PBEsol": 3.37, "RPBE": 2.87}}, "segregation_energy_eV_negative_if_bound": {"r²SCAN": -0.13, "PBEsol": -0.16, "RPBE": -0.13}, "easiest_top_over_the_lowest_state_in_the_perfect_crystal_eV": {"r²SCAN": 2.23, "PBEsol": 2.48, "RPBE": 2.06}, "easiest_direction_less_the_perfect_crystal_eV": {"r²SCAN": -1.1, "PBEsol": -1.14, "RPBE": -1.04}, "agreement": "The methods agree on the sign. In r²SCAN, PBEsol and RPBE the activation energy is lower along the boundary. They span 0.10 eV, or 9% of the largest.", "with_the_segregation_energy_counted": {"about": "That difference plus the segregation energy is the change in the activation energy of the flux of Li, while it's dilute and in equilibrium with the perfect crystal. A strongly bound one soon fills its sites, and then gains less.", "easiest_direction_less_the_perfect_crystal_eV": {"r²SCAN": -1.24, "PBEsol": -1.3, "RPBE": -1.17}, "agreement": "The methods agree on the sign. In r²SCAN, PBEsol and RPBE that flux has a lower activation energy along the boundary. They span 0.13 eV, or 10% of the largest."}, "log10_rates": {"about": "The common logarithm of (kT/h) exp(−E/kT), per second, with that activation energy as E. The prefactor is assumed, and entropies and correlation are left out, so it may be off by a few powers of ten.", "at_100_C": {"easiest direction": {"r²SCAN": -19.0, "PBEsol": -22.8, "RPBE": -16.7, "spread": 6.1}, "perfect crystal": {"r²SCAN": -33.8, "PBEsol": -38.2, "RPBE": -30.7, "spread": 7.5}}, "at_400_C": {"easiest direction": {"r²SCAN": -4.5, "PBEsol": -6.6, "RPBE": -3.2, "spread": 3.4}, "perfect crystal": {"r²SCAN": -12.8, "PBEsol": -15.2, "RPBE": -11.0, "spread": 4.2}}}}, "structures": {"of": "Li in place of Rh, with one Rh vacancy, at the boundary, relaxed in r²SCAN", "cell_A": [[9.4061, 4.4566, 0.0], [0.0, 8.9132, 0.0], [0.0, 0.0, 27.7499]], "boundary_at_z_A": 13.87, "symbols": "Rh Rh Rh Rh Rh Rh Rh Rh Rh Rh Rh Rh Rh Rh Rh Rh Rh Rh Rh Rh Rh Rh Rh Rh Rh Rh Rh Rh Rh Rh Rh Rh Rh Rh Rh Rh Rh Rh Rh Rh Rh Rh Rh Rh Rh Rh Rh Rh Rh Rh Rh Rh Rh Rh Rh Rh Rh Rh Rh Rh Rh Rh Rh Rh Rh Rh Rh Rh Rh Rh Rh Rh Rh Rh Rh Rh Rh Rh Rh Rh Rh Rh Rh Rh Rh Rh Rh Rh Rh Rh Rh Rh Rh Rh Rh Rh Rh Rh Rh Rh Rh Rh Rh Rh Rh Rh Rh Rh Rh Rh Rh Rh Rh Rh Rh Rh Rh Rh Rh Rh Rh Rh Rh Rh Rh Rh Rh Rh Rh Rh Rh Rh Rh Rh Rh Rh Rh Rh Rh Rh Rh Rh Rh Rh Rh Rh Rh Rh Rh Rh Rh Rh Rh Rh Rh Rh Rh Rh Rh Rh Rh Rh Rh Rh Rh Rh Li", "lowest_form_A": [[1.34, 3.24, 0.0], [2.69, 1.21, 1.27], [2.69, 1.21, 26.48], [2.69, 7.7, 0.0], [4.03, 5.67, 1.27], [4.03, 5.67, 26.48], [4.03, 12.15, 0.0], [5.38, 10.12, 1.27], [5.38, 10.12, 26.48], [5.38, 7.7, 0.0], [6.72, 5.67, 1.27], [6.72, 5.67, 26.48], [6.72, 12.15, 0.0], [8.06, 10.12, 1.27], [8.06, 10.12, 26.48], [8.06, 7.7, 0.0], [9.41, 5.67, 1.27], [9.41, 5.67, 26.48], [9.41, 12.15, 0.0], [10.75, 10.12, 1.27], [10.75, 10.12, 26.48], [2.69, 3.65, 2.33], [1.34, 1.63, 3.51], [1.34, 4.05, 4.65], [2.68, 2.03, 5.8], [1.34, 0.0, 6.95], [1.34, 2.44, 8.11], [2.68, 0.42, 9.24], [2.66, 2.84, 10.41], [1.34, 0.86, 11.6], [2.7, 1.2, 13.88], [1.34, 0.86, 16.15], [2.66, 2.84, 17.34], [2.68, 0.42, 18.51], [1.34, 2.44, 19.64], [1.34, 0.0, 20.8], [2.68, 2.03, 21.95], [1.34, 4.05, 23.1], [1.34, 1.63, 24.24], [2.69, 3.65, 25.42], [4.03, 8.11, 2.33], [2.69, 6.08, 3.51], [2.69, 8.51, 4.65], [4.03, 6.48, 5.8], [2.68, 4.46, 6.95], [2.69, 6.89, 8.09], [4.03, 4.86, 9.25], [4.03, 7.29, 10.37], [2.66, 5.25, 11.58], [2.7, 7.72, 12.61], [4.0, 5.65, 13.88], [2.7, 7.72, 15.15], [2.66, 5.24, 16.17], [4.03, 7.28, 17.38], [4.03, 4.86, 18.5], [2.69, 6.89, 19.65], [2.68, 4.46, 20.8], [4.03, 6.48, 21.95], [2.69, 8.51, 23.1], [2.69, 6.08, 24.24], [4.03, 8.1, 25.42], [5.37, 12.56, 2.33], [4.03, 10.54, 3.51], [4.03, 12.96, 4.65], [5.36, 10.94, 5.81], [4.03, 8.91, 6.95], [4.03, 11.35, 8.1], [5.37, 9.31, 9.24], [5.37, 11.75, 10.38], [4.02, 9.74, 11.55], [4.01, 12.15, 12.62], [5.38, 10.13, 13.87], [3.99, 12.15, 15.13], [4.01, 9.74, 16.19], [5.36, 11.75, 17.37], [5.37, 9.31, 18.5], [4.02, 11.35, 19.65], [4.03, 8.91, 20.8], [5.36, 10.94, 21.94], [4.03, 12.97, 23.1], [4.03, 10.54, 24.24], [5.37, 12.56, 25.42], [6.72, 8.11, 2.33], [5.38, 6.08, 3.51], [5.37, 8.51, 4.66], [6.72, 6.48, 5.81], [5.37, 4.46, 6.95], [5.37, 6.89, 8.09], [6.72, 4.86, 9.24], [6.72, 7.29, 10.38], [5.37, 5.27, 11.56], [5.37, 7.71, 12.61], [6.71, 5.67, 13.87], [5.38, 7.71, 15.14], [5.37, 5.27, 16.19], [6.72, 7.29, 17.37], [6.72, 4.85, 18.5], [5.38, 6.89, 19.66], [5.37, 4.46, 20.8], [6.72, 6.48, 21.94], [5.37, 8.51, 23.09], [5.38, 6.08, 24.24], [6.72, 8.11, 25.42], [8.06, 12.56, 2.33], [6.72, 10.54, 3.51], [6.72, 12.96, 4.66], [8.06, 10.94, 5.8], [6.72, 8.91, 6.95], [6.72, 11.34, 8.09], [8.06, 9.32, 9.25], [8.06, 11.74, 10.37], [6.72, 9.72, 11.56], [6.72, 12.16, 12.61], [8.08, 10.11, 13.88], [6.71, 12.16, 15.14], [6.72, 9.72, 16.19], [8.06, 11.74, 17.38], [8.06, 9.32, 18.5], [6.72, 11.34, 19.66], [6.72, 8.91, 20.8], [8.06, 10.94, 21.95], [6.72, 12.97, 23.09], [6.72, 10.54, 24.24], [8.06, 12.56, 25.42], [9.4, 8.11, 2.33], [8.06, 6.08, 3.51], [8.06, 8.51, 4.65], [9.41, 6.48, 5.8], [8.06, 4.46, 6.94], [8.07, 6.89, 8.1], [9.41, 4.87, 9.24], [9.43, 7.3, 10.41], [8.07, 5.28, 11.55], [8.07, 7.69, 12.62], [9.38, 5.66, 13.88], [8.09, 7.7, 15.13], [8.07, 5.29, 16.19], [9.43, 7.3, 17.34], [9.41, 4.87, 18.51], [8.07, 6.89, 19.65], [8.06, 4.46, 20.8], [9.41, 6.48, 21.95], [8.06, 8.51, 23.1], [8.06, 6.08, 24.24], [9.4, 8.11, 25.42], [10.75, 12.56, 2.33], [9.4, 10.54, 3.51], [9.4, 12.96, 4.65], [10.75, 10.94, 5.8], [9.41, 8.91, 6.95], [9.41, 11.34, 8.1], [10.75, 9.33, 9.27], [10.75, 11.75, 10.39], [9.43, 9.7, 11.58], [9.38, 12.17, 12.61], [10.75, 10.28, 13.88], [9.38, 12.17, 15.15], [9.43, 9.7, 16.17], [10.75, 11.76, 17.36], [10.75, 9.33, 18.48], [9.4, 11.34, 19.65], [9.41, 8.91, 20.8], [10.75, 10.94, 21.95], [9.4, 12.96, 23.1], [9.4, 10.54, 24.24], [10.75, 12.56, 25.42], [1.34, 3.35, 13.38]], "top_of_the_easiest_route_A": [[1.34, 3.24, 0.0], [2.69, 1.21, 1.27], [2.69, 1.21, 26.48], [2.69, 7.7, 0.0], [4.03, 5.67, 1.27], [4.03, 5.67, 26.48], [4.03, 12.15, 0.0], [5.38, 10.12, 1.27], [5.38, 10.12, 26.48], [5.38, 7.7, 0.0], [6.72, 5.67, 1.27], [6.72, 5.67, 26.48], [6.72, 12.15, 0.0], [8.06, 10.12, 1.27], [8.06, 10.12, 26.48], [8.06, 7.7, 0.0], [9.41, 5.67, 1.27], [9.41, 5.67, 26.48], [9.41, 12.15, 0.0], [10.75, 10.12, 1.27], [10.75, 10.12, 26.48], [2.69, 3.64, 2.33], [1.34, 1.62, 3.51], [1.34, 4.04, 4.66], [2.68, 2.01, 5.8], [1.34, -0.02, 6.95], [1.35, 2.41, 8.12], [2.68, 0.38, 9.24], [2.68, 2.8, 10.43], [1.34, 0.78, 11.57], [2.67, 1.12, 13.8], [1.35, 0.93, 16.13], [2.68, 2.89, 17.38], [2.68, 0.46, 18.51], [1.34, 2.47, 19.65], [1.34, 0.03, 20.8], [2.68, 2.05, 21.96], [1.34, 4.07, 23.1], [1.34, 1.64, 24.24], [2.68, 3.66, 25.42], [4.03, 8.1, 2.33], [2.69, 6.07, 3.51], [2.69, 8.49, 4.65], [4.03, 6.46, 5.8], [2.69, 4.43, 6.95], [2.69, 6.86, 8.09], [4.03, 4.83, 9.25], [4.03, 7.25, 10.37], [2.68, 5.2, 11.57], [2.69, 7.62, 12.61], [4.02, 5.61, 13.9], [2.69, 7.76, 15.14], [2.67, 5.39, 16.3], [4.03, 7.35, 17.38], [4.04, 4.9, 18.51], [2.68, 6.92, 19.66], [2.68, 4.48, 20.81], [4.03, 6.5, 21.95], [2.68, 8.52, 23.1], [2.69, 6.1, 24.24], [4.03, 8.11, 25.42], [5.37, 12.56, 2.33], [4.03, 10.53, 3.51], [4.03, 12.95, 4.65], [5.37, 10.92, 5.81], [4.03, 8.89, 6.95], [4.03, 11.32, 8.1], [5.37, 9.28, 9.24], [5.37, 11.71, 10.37], [4.02, 9.68, 11.55], [4.04, 12.09, 12.69], [5.39, 10.12, 13.87], [2.84, 12.32, 14.86], [4.01, 9.84, 16.14], [5.35, 11.78, 17.35], [5.37, 9.35, 18.5], [4.03, 11.38, 19.65], [4.03, 8.94, 20.8], [5.37, 10.96, 21.95], [4.03, 12.98, 23.1], [4.03, 10.55, 24.24], [5.37, 12.57, 25.42], [6.72, 8.1, 2.33], [5.38, 6.07, 3.51], [5.38, 8.49, 4.65], [6.72, 6.46, 5.81], [5.38, 4.43, 6.95], [5.38, 6.86, 8.09], [6.72, 4.82, 9.25], [6.72, 7.25, 10.38], [5.36, 5.22, 11.57], [5.37, 7.67, 12.61], [6.7, 5.65, 13.89], [5.36, 7.73, 15.13], [5.36, 5.27, 16.19], [6.72, 7.31, 17.37], [6.72, 4.88, 18.5], [5.38, 6.92, 19.66], [5.38, 4.48, 20.8], [6.72, 6.5, 21.94], [5.37, 8.52, 23.1], [5.37, 6.1, 24.24], [6.72, 8.11, 25.42], [8.06, 12.56, 2.33], [6.72, 10.53, 3.51], [6.72, 12.95, 4.65], [8.06, 10.92, 5.8], [6.72, 8.89, 6.95], [6.72, 11.31, 8.09], [8.07, 9.28, 9.25], [8.06, 11.71, 10.38], [6.72, 9.69, 11.55], [6.72, 12.12, 12.62], [8.08, 10.09, 13.88], [6.68, 12.17, 15.14], [6.7, 9.75, 16.19], [8.06, 11.76, 17.37], [8.05, 9.34, 18.5], [6.71, 11.38, 19.66], [6.71, 8.94, 20.8], [8.05, 10.96, 21.94], [6.72, 12.98, 23.1], [6.72, 10.55, 24.24], [8.06, 12.57, 25.42], [9.4, 8.1, 2.33], [8.06, 6.07, 3.51], [8.06, 8.49, 4.65], [9.41, 6.46, 5.8], [8.07, 4.43, 6.94], [8.06, 6.86, 8.1], [9.41, 4.84, 9.24], [9.42, 7.26, 10.4], [8.08, 5.25, 11.56], [8.05, 7.66, 12.62], [9.38, 5.64, 13.86], [8.09, 7.71, 15.14], [8.07, 5.3, 16.19], [9.42, 7.33, 17.35], [9.4, 4.9, 18.5], [8.06, 6.92, 19.65], [8.06, 4.49, 20.81], [9.41, 6.51, 21.95], [8.06, 8.53, 23.1], [8.06, 6.1, 24.24], [9.4, 8.11, 25.42], [10.75, 12.56, 2.33], [9.4, 10.53, 3.51], [9.41, 12.95, 4.65], [10.75, 10.92, 5.8], [9.41, 8.89, 6.96], [9.41, 11.32, 8.09], [10.75, 9.29, 9.27], [10.75, 11.7, 10.38], [9.42, 9.68, 11.58], [9.4, 12.12, 12.62], [10.78, 10.11, 13.92], [9.4, 12.18, 15.14], [9.41, 9.72, 16.19], [10.74, 11.82, 17.38], [10.73, 9.36, 18.51], [9.4, 11.38, 19.66], [9.4, 8.94, 20.8], [10.74, 10.96, 21.95], [9.4, 12.98, 23.1], [9.4, 10.55, 24.24], [10.75, 12.57, 25.42], [1.27, 3.22, 12.84]]}, "run_times": ["search for forms and paths on the learned potential PET-MAD, 18 runs (107 to 169 atoms): 2 to 554 s each on 8 vCPUs (AMD EPYC, Intel Xeon).", "search for forms and paths on the learned potential PET-MAD, 2 runs (167 to 169 atoms): 812 to 3,134 s each on 16 vCPUs (AMD EPYC, Intel Xeon).", "force constants on the learned potential PET-MAD, from which DFT's optimiser starts, 15 runs (167 to 169 atoms): 53 to 213 s each on 8 vCPUs (AMD EPYC, Intel Xeon).", "r²SCAN relaxations of forms, paths and saddles in the DFT code, 16 runs (167 to 169 atoms): 13 to 70 s each on one H100.", "r²SCAN single point, with a search for lower electronic states, in the DFT code, 32 runs (107 to 169 atoms): 33 to 89 s each on one H100.", "PBEsol stresses of the perfect crystal, for its lattice, in the DFT code (1 atoms): 6 s on 16 vCPUs (AMD EPYC).", "PBEsol single point, with a search for lower electronic states, in the DFT code, 11 runs (167 to 169 atoms): 30 to 38 s each on one H100.", "RPBE stresses of the perfect crystal, for its lattice, in the DFT code (1 atoms): 5 s on 16 vCPUs (AMD EPYC).", "RPBE single point, with a search for lower electronic states, in the DFT code, 10 runs (167 to 169 atoms): 33 to 42 s each on one H100.", "r²SCAN single point, with a search for lower electronic states, in the DFT code, 2 runs (108 to 168 atoms): 39 to 84 s each on one H200.", "RPBE single point, with a search for lower electronic states, in the DFT code (168 atoms): 39 s on one H200.", "r²SCAN relaxations of forms, paths and saddles in the DFT code, 8 runs (107 to 109 atoms): 256 to 699 s each on 8 vCPUs (AMD EPYC 9755).", "PBEsol single point, with a search for lower electronic states, in the DFT code, 7 runs (107 to 109 atoms): 139 to 525 s each on 8 vCPUs (AMD EPYC, AMD EPYC 9755).", "RPBE single point, with a search for lower electronic states, in the DFT code, 7 runs (107 to 109 atoms): 259 to 495 s each on 8 vCPUs (AMD EPYC, AMD EPYC 9755)."]}